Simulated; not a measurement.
{"formula": "Sr5Sb4", "space_group": "Cmce", "property": "orbital make-up of the electronic states", "method": {"name": "r²SCAN+rVV10, with Löwdin's projections of the states", "program": "our DFT code", "known_error": "In our tests on 61 crystals, our DFT code and VASP agreed within 0.05 eV on a centre and 1 point on a share nine times in ten, but another choice of orbitals often changes a share by 10 to 60% of itself, and typically moves a centre by 0.1 eV, or by 0.3 for an early metal's d and 0.7 for a metal's p."}, "notes": ["Our DFT code projects the states on free atoms' orbitals, made orthogonal by Löwdin's method, and our own script averages over energy, so counts and shares are approximate.", "A shell's centre is the mean energy of the middle 80% of its filled states, over all its element's atoms, and its marks are the means around their 10% and 90% points. Its count includes its share of the bonds, so a formally empty shell has one too.", "Energies are from the valence-band top, and states are counted down to −17 eV. A shell may have gaps between its marks, so its centre is a mean and needn't be a level. Weight in a distant band can pull a mark far out, and the centre too.", "The shares of the highest filled and the lowest empty state are means over any states that are degenerate with them. Those within 0.3 eV can differ, since a flatter band nearby can outweigh that state.", "The rest of the states lies in shells that aren't named, such as most elements' outer s, or in no orbital, as between the atoms. Most metals' empty p shells aren't projected on, so their neighbours' counts and shares take in part of that weight.", "The empty d shell of Sr is projected on for the shares, and not for the counts.", "The d shell of Sr is wide enough to take in part of the neighbours' states, so its weight in the filled states can be too high.", "These states are calculated without spin–orbit coupling, which would split Sb 5p."], "caution": "The crystal's structure or ground state is in some doubt; see the notes after the results.", "structure": {"cell": {"a": 17.02, "b": 8.624, "c": 8.646}, "sites": [["Sr", "4a", 0, 0, 0], ["Sr", "16g", 0.1462, 0.1689, 0.3351], ["Sb", "8d", 0.1981, 0, 0], ["Sb", "8f", 0, 0.1181, 0.6183]], "relaxed_in": "r²SCAN+rVV10", "starting_structure": "a guess, made by putting other elements into another crystal's structure, and relaxing or resizing it with learned potentials"}, "values": {"filled_shells": {"Sb 5s": {"electrons_per_atom": 1.8, "centre_eV": -8.57, "lower_mark_eV": -10.3, "upper_mark_eV": -7.5}, "Sb 5p": {"electrons_per_atom": 4.7, "centre_eV": -1.71, "lower_mark_eV": -3.3, "upper_mark_eV": -0.6}}, "shares_within_0.3_eV_of_the_valence_band_top_percent": {"Sb 5p": 77, "Sr 4d": 17, "Sb 5s": 1, "the rest": 5}, "shares_within_0.3_eV_of_the_conduction_band_bottom_percent": {"Sr 4d": 43, "Sb 5p": 42, "Sb 5s": 7, "the rest": 8}, "shares_of_the_highest_filled_state_percent": {"Sb 5p": 78, "Sr 4d": 20, "the rest": 3}, "shares_of_the_lowest_empty_state_percent": {"Sr 4d": 40, "Sb 5p": 40, "Sb 5s": 9, "the rest": 11}}, "ground_state": {"method": "r²SCAN+rVV10", "program": "our DFT code", "energy_above_hull_meV_per_atom": 0, "magnetic_order": "none"}, "notes_on_the_results": {"notes": ["The remaining notes are on the crystal's structure and ground state.", "In r²SCAN+rVV10, a gap as narrow as this crystal's is often half the real one, or less."]}, "run_times": {"this_property": ["Our DFT code, r²SCAN+rVV10 single point with density of states, 2 runs (18 atoms, 4×4×4 k-mesh, 448-point k-mesh for the density of states): 78 to 82 s each on 16 vCPUs (AMD EPYC).", "Of these, the runs added for the analysis of the shells (methods run: r²SCAN+rVV10) used 21 vCPU-minutes.", "Of these, the runs added for the analysis of the band edges (methods run: r²SCAN+rVV10) used 22 vCPU-minutes.", "A calculation may also rest on runs that weren't added for it."]}}